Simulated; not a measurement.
{"material": "Im-3m Fe(110) on P2₁/c XeF₄(10-2)", "family": "metals on semiconductors and insulators", "design": {"substrate": "XeF4", "film": "Fe", "fit": 1}, "method": "One abrupt interface between two stoichiometric slabs in vacuum, at 0 K, with the film strained to the substrate. Indices are on the axes of each space group's standard setting. Each crystal was relaxed beforehand in r²SCAN+rVV10 in VASP. The learned potential PET-MAD ranked its faces and endings, and with D3 chose the arrangement, and but for magnetic metals and some other magnets set the film's thinning and inner displacements and each slab's far face, which DFT holds as they are. r²SCAN+rVV10 in our DFT code (PAW, 480 eV, dipole correction) relaxed up to 6 Å on each side of the interface, and the same atoms of each slab alone, for up to three pairs of endings. The values are those of the pair with the highest work of separation less the cost of its two cuts, which is the potential's less what the bare slabs gain in DFT. Band edges are those of the unstrained bulk crystals in HSE06, plus any spin–orbit shift from r²SCAN in VASP, lined up by the atoms' potentials in each slab's middle, and followed to the interface along any field there.", "check_against_measurements": {"summary": "The barriers were compared with published measurements on 249 pairs, whatever face was measured and with a pair's two barriers related by its measured gap, and were 0.45 eV off for electrons and 0.53 for holes (root mean square), with the largest misses on wide gaps. Their differences between two substrates under one metal beat predicting none, though for electrons only narrowly without the gaps of over 5 eV, but those between two metals on one substrate didn't: they were 0.44 eV off against 0.38, though 70% of those measured at 0.2 eV or more had the right sign. The works were compared with those of 62 pairs, mostly from liquid drops on ceramics or glass and then raised by 28% (the median by which the solid metals' calculated surface energies exceed their liquids' measured surface tensions), and were 0.76 J/m² too high on average, most of all on nitrides, SiC and diamond, and their differences were worse than predicting none (1.04 against 0.54 J/m²). The dipole is unchecked. Where two metals' barriers were calculated to differ by 0.65 eV or more, the measured difference was typically a third of that, so a ranking of metals is the calculation's, and may not hold in real contacts. The 25 electron barriers that were calculated at 0.6 eV or less, with 1.5 eV or more for holes, were 0.5 eV too low on average. About a fifth of the library was added after this comparison: most of its magnets, ordered alloys and semimetals, every crystal of over 24 atoms, and those with Pr, Nd or a noble gas. Eleven electron barriers with those metals, seven of them Cr's, were then 0.77 eV off, or 0.43 without Cr on BN, which was 2.2 eV too low. Three more were stopped unfinished.", "properties": {"electron barrier": {"bar": "missed, with an error in a change of substrate of 0.63 eV, against a bar of 0.40 and 1.31 for predicting no change", "least_change_taken_as_resolved": "0.65 eV"}, "hole barrier": {"bar": "missed, with an error in a change of substrate of 0.80 eV, against a bar of 0.40 and 1.71 for predicting no change", "least_change_taken_as_resolved": "0.8 eV"}}, "failed": {"a barrier's change between two metals on one substrate": "an error of 0.44 eV, against a bar of 0.40 and 0.38 for predicting no change", "work of separation": "an error in a change of 1.04 J/m², against a bar of 0.45 and 0.54 for predicting no change"}}, "known_limit": "Against measurements of liquid metals on crystals with a gap, this method's works of separation did worse than predicting no change. They are those of ideal, clean faces, and can be many times the measured ones, above all on diamond, SiC and nitrides.", "warnings": ["Nothing tests how far the two crystals would react in time, or whether this interface could be grown. Other faces, endings or oxygen contents can give very different values."], "caution": "Some of these results are doubtful; see the notes after them.", "substrate": {"formula": "XeF4", "space_group": "P2_1/c", "lattice_lengths_A": [4.811, 5.646, 6.76], "face": "(10-2)", "cells_in_the_ending": 1, "outer_planes_before_relaxing": "F₂, F₂ at 1.4 Å, Xe₂ at 1.9 Å, F₂ at 2.3 Å", "on_the_relaxed_bare_face": "each element's outermost atom lies at a depth of 0.0 Å for F and 1.9 Å for Xe", "hse06_gap_eV": 4.65, "r2scan_rvv10_gap_without_spin_orbit_coupling_eV": 3.49, "spin_orbit_coupling_included": true, "bare_ionisation_energy_eV": 9.93, "bare_electron_affinity_eV": 5.28}, "film": {"formula": "Fe", "space_group": "Im-3m", "lattice_lengths_A": [2.855, 2.855, 2.855], "face": "(110)", "cells_in_the_ending": 1, "outer_planes_before_relaxing": "Fe, Fe at 2.0 Å", "note": "The lattice lengths are the unstrained crystal's, and the bare levels the strained film's.", "bare_work_function_eV": 5.01}, "fit": "8 cells of Fe(110) on 1 of XeF₄(10-2), with [001] along [010], in 46.2 Å² and 108 atoms; the film is strained by +1.3% and −1.1% in the plane and −0.1% along its normal", "values": {"electron_barrier_eV": 3.07, "hole_barrier_eV": 1.57, "work_of_separation_J_per_m2": 4.13, "shortest_distance_across_A": 1.93, "interface_dipole_eV": -3.34}, "standard_errors": {}, "definitions": {"electron_barrier_eV": "The substrate's conduction edge less the Fermi level.", "hole_barrier_eV": "The Fermi level less the substrate's valence edge.", "work_of_separation_J_per_m2": "The energy to part the interface into two relaxed slabs, with the film still strained.", "shortest_distance_across_A": "The shortest distance between an atom of the substrate and one of the film.", "interface_dipole_eV": "How far joining raises the film's levels against the substrate's, from where a common vacuum level puts them."}, "search": ["the learned potential PET-MAD, with D3's dispersion, relaxed 32 placings, and has a work of separation of 4.90 J/m² for this one", "XeF₄ ends, before relaxing and in one cell of its face, in F₂, F₂ at 1.4 Å, Xe₂ at 1.9 Å, F₂ at 2.3 Å", "the potential has no spin, and was given Cr in place of Fe", "in the search, ferromagnetic Fe kept its bulk's structure throughout"], "other_endings": [], "bonding": "shortest distance across 1.93 Å (Fe–F, the film's atom first); contacts within 1.17 times their covalent radii and 0.7 Å of both atoms' shortest: Fe–F 26.0 per nm² at 1.93–2.09 Å", "structure": {"cell_A": [[5.646, 0.0, 0.0], [0.0, 8.183, 0.0], [0.0, 0.0, 46.08]], "symbols": "F F F F Xe Xe F F F F F F F F Xe Xe F F F F F F F F Xe Xe F F F F F F F F Xe Xe F F F F F F F F Xe Xe F F F F F F F F Xe Xe F F F F Fe Fe Fe Fe Fe Fe Fe Fe Fe Fe Fe Fe Fe Fe Fe Fe Fe Fe Fe Fe Fe Fe Fe Fe Fe Fe Fe Fe Fe Fe Fe Fe Fe Fe Fe Fe Fe Fe Fe Fe Fe Fe Fe Fe Fe Fe Fe Fe", "substrate_atoms": 60, "positions_from_the_learned_potential_A": [[2.79, 3.12, 6.88], [5.57, 7.16, 6.86], [4.87, 4.94, 8.39], [3.55, 0.88, 8.35], [2.78, 2.65, 8.78], [5.63, 6.73, 8.77], [0.73, 0.34, 9.14], [2.03, 4.43, 9.19], [2.9, 6.92, 10.29], [5.54, 2.8, 10.29], [2.75, 2.18, 10.71], [0.06, 6.29, 10.7], [4.85, 0.58, 11.82], [3.62, 4.68, 11.8], [2.81, 6.43, 12.22], [5.65, 2.34, 12.22], [0.8, 4.1, 12.61], [2.0, 0.0, 12.62], [2.94, 2.45, 13.71], [5.53, 6.54, 13.71], [2.71, 5.93, 14.14], [0.11, 1.84, 14.14], [4.75, 4.24, 15.11], [3.72, 0.15, 15.11], [2.82, 1.84, 15.58], [0.0, 5.93, 15.58], [0.89, 7.62, 16.05], [1.93, 3.53, 16.05], [2.94, 5.93, 17.03], [5.53, 1.84, 17.03], [2.71, 1.23, 17.46], [0.11, 5.32, 17.46], [4.75, 7.72, 18.44], [3.72, 3.62, 18.44], [2.82, 5.32, 18.91], [0.0, 1.23, 18.91], [0.89, 2.92, 19.38], [1.93, 7.01, 19.38], [2.94, 1.22, 20.36], [5.53, 5.31, 20.36], [2.71, 4.71, 20.78], [0.11, 0.62, 20.78], [4.82, 3.07, 21.75], [3.66, 7.14, 21.76], [2.79, 0.65, 22.26], [5.61, 4.79, 22.27], [0.74, 6.55, 22.73], [1.99, 2.36, 22.8], [2.99, 4.88, 23.78], [4.94, 0.88, 23.42], [2.6, 0.09, 24.16], [0.07, 4.25, 24.15], [5.59, 6.46, 25.69], [5.58, 2.3, 25.71], [2.82, 4.51, 25.97], [5.59, 0.3, 25.68], [1.37, 2.37, 27.79], [4.18, 6.56, 27.81], [4.18, 2.37, 27.8], [1.38, 6.55, 27.81], [2.77, 5.1, 39.22], [1.36, 5.1, 37.2], [2.77, 5.1, 35.19], [1.36, 5.1, 33.17], [2.77, 5.1, 31.15], [1.36, 5.1, 29.14], [2.77, 1.0, 39.22], [1.36, 1.0, 37.2], [2.77, 1.0, 35.19], [1.36, 1.0, 33.17], [2.77, 1.0, 31.15], [1.36, 1.0, 29.14], [4.18, 7.14, 39.22], [2.77, 7.14, 37.2], [4.18, 7.14, 35.19], [2.77, 7.14, 33.17], [4.18, 7.14, 31.15], [2.77, 7.14, 29.14], [5.6, 5.1, 39.22], [4.18, 5.1, 37.2], [5.6, 5.1, 35.19], [4.18, 5.1, 33.17], [5.6, 5.1, 31.15], [4.18, 5.1, 29.14], [4.18, 3.05, 39.22], [2.77, 3.05, 37.2], [4.18, 3.05, 35.19], [2.77, 3.05, 33.17], [4.18, 3.05, 31.15], [2.77, 3.05, 29.14], [5.6, 1.0, 39.22], [4.18, 1.0, 37.2], [5.6, 1.0, 35.19], [4.18, 1.0, 33.17], [5.6, 1.0, 31.15], [4.18, 1.0, 29.14], [1.36, 7.14, 39.22], [5.6, 7.14, 37.2], [1.36, 7.14, 35.19], [5.6, 7.14, 33.17], [1.36, 7.14, 31.15], [5.6, 7.14, 29.14], [1.36, 3.05, 39.22], [5.6, 3.05, 37.2], [1.36, 3.05, 35.19], [5.6, 3.05, 33.17], [1.36, 3.05, 31.15], [5.6, 3.05, 29.14]], "relaxed_positions_A": [[2.79, 3.12, 6.88], [5.57, 7.16, 6.86], [4.87, 4.94, 8.39], [3.55, 0.88, 8.35], [2.78, 2.65, 8.78], [5.63, 6.73, 8.77], [0.73, 0.34, 9.14], [2.03, 4.43, 9.19], [2.9, 6.92, 10.29], [5.54, 2.8, 10.29], [2.75, 2.18, 10.71], [0.06, 6.29, 10.7], [4.85, 0.58, 11.82], [3.62, 4.68, 11.8], [2.81, 6.43, 12.22], [5.65, 2.34, 12.22], [0.8, 4.1, 12.61], [2.0, 0.0, 12.62], [2.94, 2.45, 13.71], [5.53, 6.54, 13.71], [2.71, 5.93, 14.14], [0.11, 1.84, 14.14], [4.75, 4.24, 15.11], [3.72, 0.15, 15.11], [2.82, 1.84, 15.58], [0.0, 5.93, 15.58], [0.89, 7.62, 16.05], [1.93, 3.53, 16.05], [2.94, 5.93, 17.03], [5.53, 1.84, 17.03], [2.71, 1.23, 17.46], [0.11, 5.32, 17.46], [4.75, 7.72, 18.44], [3.72, 3.62, 18.44], [2.82, 5.32, 18.91], [0.0, 1.23, 18.91], [0.89, 2.92, 19.38], [1.93, 7.01, 19.38], [2.94, 1.22, 20.36], [5.53, 5.31, 20.36], [2.71, 4.71, 20.78], [0.11, 0.62, 20.78], [4.81, 3.01, 21.73], [3.64, 7.14, 21.82], [2.86, 0.71, 22.24], [5.65, 4.71, 22.24], [0.84, 6.41, 22.75], [2.09, 2.45, 22.67], [3.06, 4.99, 23.98], [5.58, 0.74, 23.4], [2.8, 0.26, 24.18], [0.13, 4.08, 24.08], [5.63, 6.27, 25.61], [5.63, 2.05, 25.67], [2.86, 4.31, 26.16], [5.64, 0.08, 25.55], [1.39, 2.07, 27.89], [4.2, 6.56, 27.92], [4.22, 2.06, 27.89], [1.41, 6.53, 27.91], [2.8, 5.1, 39.36], [1.39, 5.1, 37.35], [2.8, 5.1, 35.33], [1.39, 5.09, 33.29], [2.8, 5.06, 31.25], [1.38, 4.99, 29.22], [2.8, 1.01, 39.36], [1.39, 1.01, 37.35], [2.8, 1.01, 35.33], [1.39, 1.01, 33.33], [2.8, 0.98, 31.35], [1.39, 0.87, 29.4], [4.21, 7.15, 39.36], [2.8, 7.15, 37.35], [4.21, 7.15, 35.33], [2.8, 7.13, 33.32], [4.22, 7.11, 31.31], [2.8, 7.09, 29.29], [5.62, 5.1, 39.36], [4.21, 5.1, 37.35], [5.62, 5.1, 35.33], [4.21, 5.09, 33.29], [5.62, 5.05, 31.27], [4.23, 4.99, 29.22], [4.21, 3.06, 39.36], [2.8, 3.06, 37.35], [4.21, 3.06, 35.33], [2.8, 3.05, 33.29], [4.21, 3.03, 31.23], [2.8, 2.99, 29.12], [5.62, 1.01, 39.36], [4.21, 1.01, 37.35], [5.62, 1.01, 35.33], [4.21, 1.01, 33.33], [5.63, 0.98, 31.35], [4.22, 0.87, 29.4], [1.39, 7.15, 39.36], [5.62, 7.15, 37.35], [1.39, 7.15, 35.33], [5.62, 7.13, 33.32], [1.39, 7.11, 31.31], [5.63, 7.07, 29.29], [1.39, 3.06, 39.36], [5.62, 3.06, 37.35], [1.39, 3.06, 35.33], [5.62, 3.05, 33.29], [1.39, 3.03, 31.23], [5.63, 2.97, 29.14]], "largest_force_eV_per_A": 0.046}, "notes_on_the_results": {"warnings": ["The joined cell has rearranged, moving an atom of F in XeF₄ by 3.1 Å, and another search could end elsewhere.", "The crystals have begun to react or mix, and the values include that. These atoms have lost at least half of their shortest bonds to their own crystal, and are bonded to the other: 4 F of XeF₄ (from Xe to Fe)."]}, "run_times": ["structure search with the learned potential PET-MAD and D3 (108 atoms): 363 s on 16 vCPUs (AMD EPYC).", "r²SCAN+rVV10 potentials and edges of a bulk crystal in our DFT code (10 atoms): 11 s on 16 vCPUs (AMD EPYC).", "HSE06 band edges of a bulk crystal in our DFT code (10 atoms): 10 s on 16 vCPUs (AMD EPYC).", "r²SCAN+rVV10 relaxation of a slab in our DFT code, 4 runs (48 to 108 atoms): 84 to 3,055 s each on 16 vCPUs (AMD EPYC).", "r²SCAN+rVV10 single point of a slab in our DFT code, 3 runs (48 to 108 atoms): 53 to 668 s each on 16 vCPUs (AMD EPYC)."]}